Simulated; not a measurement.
{"series": "Adsorption of the C2 hydrocarbons on TiN(111), with a full layer of NH in the places of the next N", "what_changes": "the order of the C–C bond", "about": "These values are gathered from the members' own records, and the series may have further members that aren't given here. A pair of members is compared in the methods that have both. The methods disagree on it if two put it in opposite orders, each by more than any stated margin, and it's otherwise too close to tell if one is within that margin. Signs are counted likewise. A percentage is null where the mean size is within the margin. Agreement between methods doesn't show that they're right.", "quantities": [{"quantity": "adsorption energy, in eV", "methods_and_checks": ["Plane-wave PAW DFT, with one adsorbate in a periodic slab's cell. A learned potential proposed the poses, r²SCAN+rVV10 relaxed the best, and the other functionals took its lowest structure, which they relaxed again on metals and left as it was elsewhere, so another form may be lower in them. Each value is for the lowest structure found in which the adsorbate stays whole, counted from the clean slab and the free adsorbate, and is negative for binding. A member that reacted in every start, or in effect in its lowest structure, is missing. Reactions weren't searched for and no barrier was calculated, so a member with no remark on a lower product may be only metastable too. Members can also differ in their cell, as each one's coverage shows, and unlike surfaces in their slab's thickness and in how fully they're ended."], "members": [{"member": "C2H6", "note": "1.1 per nm²; no bond to the surface; its class is unchecked against measurements", "r²SCAN+rVV10": -0.23, "rev-vdW-DF2": -0.2, "vdW-DF2": -0.22}, {"member": "C2H4", "note": "1.1 per nm²; no bond to the surface; its class is unchecked against measurements", "r²SCAN+rVV10": -0.22, "rev-vdW-DF2": -0.19, "vdW-DF2": -0.21}, {"member": "C2H2", "note": "1.1 per nm²; C bonded to the surface's N at 1.40 Å; its class is unchecked against measurements", "r²SCAN+rVV10": -0.56, "rev-vdW-DF2": -0.76, "vdW-DF2": 0.31, "RPBE": -0.04}], "agreement": {"margin": 0.05, "all methods": {"on_each_member's_sign": {"agree": 2, "disagree": 1}, "on_each_pair's_order": {"agree": 0, "disagree": 2, "too_close_to_tell": 1}}, "rev-vdW-DF2 against r²SCAN+rVV10": {"on_each_member's_sign": {"agree": 3, "disagree": 0}, "on_each_pair's_order": {"agree": 2, "disagree": 0, "too_close_to_tell": 1}, "mean_difference": -0.0467, "mean_absolute_difference_as_percent_of_the_mean_size": 25.7, "mean_absolute_difference_in_changes_between_members_as_percent_of_their_mean_size": 67.6}, "vdW-DF2 against r²SCAN+rVV10": {"on_each_member's_sign": {"agree": 2, "disagree": 1}, "on_each_pair's_order": {"agree": 0, "disagree": 2, "too_close_to_tell": 1}, "mean_difference": 0.297, "mean_absolute_difference_as_percent_of_the_mean_size": 88.1, "mean_absolute_difference_in_changes_between_members_as_percent_of_their_mean_size": 252.9}}}]}